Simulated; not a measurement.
{"material": "Mo3Ge", "structure_type": "space group Pm-3n", "space_group": "Pm-3n (223)", "method": "Plane-wave PAW DFT, on a perfect, fully ordered crystal. r²SCAN, PBEsol and RPBE each relaxed it at 0 K within its space group, and searched its primitive cell for a lower electronic or magnetic state. Each keeps its own lattice. The main method is r²SCAN, whose lattice and moments any further method takes, with no such search. Spin–orbit coupling is left out unless it's named. The values are thermal means at 295 K over the interpolated bands' Fermi surface, of both spins. ρλ is the resistivity times the mean free path if every state has the same path, and at equal specularity and reflection a lower one usually means that walls and grain boundaries cost less. Its mean is that of the mean conductivity. The ballistic conductance is per area of the named plane. Sheets are counted in the double-zone scheme where the space group sticks bands together. A separate HSE06 run did search for a lower state, and the doubts give its result. These values have no lab check of their own.", "conventional_cell_by_method": {"r²SCAN": {"a_A": 4.9336}, "PBEsol": {"a_A": 4.9077}, "RPBE": {"a_A": 4.9824}}, "primitive_cell_in_r²SCAN": {"vectors_A": [[4.9336, 0.0, 0.0], [0.0, 4.9336, 0.0], [0.0, 0.0, 4.9336]], "fractional_sites": [["Mo", 0.25, 0.0, 0.5], ["Mo", 0.75, 0.0, 0.5], ["Mo", 0.5, 0.25, 0.0], ["Mo", 0.5, 0.75, 0.0], ["Mo", 0.0, 0.5, 0.25], ["Mo", 0.0, 0.5, 0.75], ["Ge", 0.0, 0.0, 0.0], ["Ge", 0.5, 0.5, 0.5]]}, "by_method": {"r²SCAN": {"rho_lambda_1e-16_ohm_m2": 9.41, "ballistic_conductance_1e15_S_m2": {"(001)": 0.82, "(110)": 0.784, "(111)": 0.784, "mean over all planes": 0.797}, "area_of_both_spins_per_A2": 32.5, "mean_speed_1e5_m_s": 6.5, "states_per_eV_and_atom": 0.477}, "PBEsol": {"rho_lambda_1e-16_ohm_m2": 9.42, "ballistic_conductance_1e15_S_m2": {"(001)": 0.815, "(110)": 0.784, "(111)": 0.784, "mean over all planes": 0.796}, "area_of_both_spins_per_A2": 32.5, "mean_speed_1e5_m_s": 6.27, "states_per_eV_and_atom": 0.489}, "RPBE": {"rho_lambda_1e-16_ohm_m2": 9.66, "ballistic_conductance_1e15_S_m2": {"(001)": 0.798, "(110)": 0.764, "(111)": 0.765, "mean over all planes": 0.777}, "area_of_both_spins_per_A2": 31.7, "mean_speed_1e5_m_s": 5.95, "states_per_eV_and_atom": 0.524}, "r²SCAN with spin–orbit coupling": {"rho_lambda_1e-16_ohm_m2": 9.55, "ballistic_conductance_1e15_S_m2": {"(001)": 0.814, "(110)": 0.771, "(111)": 0.77, "mean over all planes": 0.785}, "area_of_both_spins_per_A2": 32.0, "mean_speed_1e5_m_s": 6.4, "states_per_eV_and_atom": 0.477}, "LAK": {"rho_lambda_1e-16_ohm_m2": 9.37, "ballistic_conductance_1e15_S_m2": {"(001)": 0.825, "(110)": 0.788, "(111)": 0.788, "mean over all planes": 0.8}, "area_of_both_spins_per_A2": 32.6, "mean_speed_1e5_m_s": 6.64, "states_per_eV_and_atom": 0.468}, "TASK": {"rho_lambda_1e-16_ohm_m2": 9.4, "ballistic_conductance_1e15_S_m2": {"(001)": 0.821, "(110)": 0.786, "(111)": 0.785, "mean over all planes": 0.798}, "area_of_both_spins_per_A2": 32.5, "mean_speed_1e5_m_s": 6.82, "states_per_eV_and_atom": 0.456}, "HSE06": {"rho_lambda_1e-16_ohm_m2": 9.45, "ballistic_conductance_1e15_S_m2": {"(001)": 0.816, "(110)": 0.782, "(111)": 0.784, "mean over all planes": 0.794}, "area_of_both_spins_per_A2": 32.4, "mean_speed_1e5_m_s": 7.52, "states_per_eV_and_atom": 0.411}}, "mean_rho_lambda": {"range_across_methods_as_percent_of_their_mean": 3.0, "over_copper's_in_the_same_functional": {"r²SCAN": 1.43, "PBEsol": 1.44, "RPBE": 1.4, "r²SCAN with spin–orbit coupling": 1.45, "LAK": 1.42, "TASK": 1.43, "HSE06": 1.43}}, "sheets_in_r²SCAN_at_0_K_with_at_least_1_percent_of_the_area": [{"copies": 1, "form": "open", "percent_of_the_area": 26.0, "mean_speed_1e5_m_s": 6.28}, {"copies": 1, "form": "open", "percent_of_the_area": 25.0, "mean_speed_1e5_m_s": 6.53}, {"copies": 1, "form": "open", "percent_of_the_area": 24.0, "mean_speed_1e5_m_s": 6.33}, {"copies": 1, "form": "closed, around holes", "percent_of_the_area": 13.0, "mean_speed_1e5_m_s": 6.65}, {"copies": 3, "form": "closed, around electrons", "percent_of_the_area": 6.1, "mean_speed_1e5_m_s": 6.52}, {"copies": 3, "form": "closed, around holes", "percent_of_the_area": 4.6, "mean_speed_1e5_m_s": 7.22}], "percent_of_the_projected_states_within_0.1_eV_of_the_Fermi_level_in_r²SCAN": {"Mo s": 2, "Mo p": 2, "Mo d": 90, "Ge p": 5, "Ge d": 1}, "notes_on_the_results": {"doubts": ["In HSE06 the program warned of a possible lower state, with a gap or unpaired spins, though true metals can get that warning too. A search of the primitive cell found none."]}, "run_times": ["r²SCAN relaxation of the crystal, with a search for lower electronic states, in the DFT code (8 atoms): 26 s on 32 vCPUs (AMD EPYC).", "PBEsol relaxation of the crystal, with a search for lower electronic states, in the DFT code (8 atoms): 38 s on 32 vCPUs (AMD EPYC 9755).", "RPBE relaxation of the crystal, with a search for lower electronic states, in the DFT code (8 atoms): 42 s on 32 vCPUs (AMD EPYC 9755).", "r²SCAN Fermi surface, in the DFT code (8 atoms): 11 s on 16 vCPUs (AMD EPYC).", "PBEsol Fermi surface, in the DFT code (8 atoms): 8 s on 16 vCPUs (AMD EPYC).", "RPBE Fermi surface, in the DFT code (8 atoms): 68 s on 16 vCPUs (Intel Xeon).", "r²SCAN with spin–orbit coupling Fermi surface, in the DFT code (8 atoms): 17 s on 16 vCPUs (AMD EPYC).", "LAK Fermi surface, in the DFT code (8 atoms): 8 s on 16 vCPUs (AMD EPYC 9R45).", "TASK Fermi surface, in the DFT code (8 atoms): 7 s on 16 vCPUs (AMD EPYC 9R45).", "HSE06 Fermi surface, in the DFT code (8 atoms): 21 s on 16 vCPUs (Intel Xeon 6975P-C).", "HSE06 Fermi surface after a search for lower electronic states, in the DFT code (8 atoms): 274 s on 16 vCPUs (AMD EPYC 9755)."]}